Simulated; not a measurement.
{"series": "The cleavage of hcp crystals on (0 0 0 1), with As on their sites, 1 in 4 cells", "what_changes": "the crystal", "about": "These values are gathered from the members' own records, and the series may have further members that aren't given here. A pair of members is compared in the methods that have both. The methods disagree on it if two put it in opposite orders, each by more than any stated margin, and it's otherwise too close to tell if one is within that margin. Signs are counted likewise. A percentage is null where the mean size is within the margin. Agreement between methods doesn't show that they're right.", "quantities": [{"quantity": "the change in the relaxed work of separation, in eV for each guest", "methods_and_checks": [{"for": ["Co"], "about": "The work of separation is the energy to part the crystal at a cut, per unit area, and so is the sum of the two new faces' energies. The rigid one moves the two sides apart with no atom relaxed, and the traction is its slope with the opening. The relaxed work's change for each guest is the guest's energy on the new face less that in the crystal, which is the segregation energy in Rice and Wang's theory of embrittlement. A negative one weakens the crystal. The number of guests is fixed, as in a fast fracture, and every cell is neutral. PBEsol relaxed a member in VASP 6.6.1 (a patched build), and any other functional is a single point on its structures, strained to its own lattice but for HSE06 and r²SCAN+rVV10. On the cases calculated so far, the main method missed its check against published measurements, most of them taken from abstracts or at second hand: against solutes' measured enthalpies of segregation to elements' surfaces, the sign was right in 63 of 69. The size was off by 85% (0.33 eV) at the median of 30, and typically 1.7 times the measured one, and the order was right in 87% of the pairs whose measurements differ by over 30%."}, {"for": ["Ru"], "about": "The work of separation is the energy to part the crystal at a cut, per unit area, and so is the sum of the two new faces' energies. The rigid one moves the two sides apart with no atom relaxed, and the traction is its slope with the opening. The relaxed work's change for each guest is the guest's energy on the new face less that in the crystal, which is the segregation energy in Rice and Wang's theory of embrittlement. A negative one weakens the crystal. The number of guests is fixed, as in a fast fracture, and every cell is neutral. r²SCAN relaxed a member in VASP 6.6.1 (a patched build), and any other functional is a single point on its structures, strained to its own lattice but for HSE06 and r²SCAN+rVV10. On the cases calculated so far, the main method missed its check against published measurements, most of them taken from abstracts or at second hand: against solutes' measured enthalpies of segregation to elements' surfaces, the sign was right in 63 of 69. The size was off by 85% (0.33 eV) at the median of 30, and typically 1.7 times the measured one, and the order was right in 87% of the pairs whose measurements differ by over 30%."}], "members": [{"member": "Co", "PBEsol": -1.38, "r2SCAN": -1.57, "RPBE": -1.37, "r2SCAN+rVV10": -1.56}, {"member": "Ru", "note": "From either of two starts, a single point for PBEsol's value kept under half the moments of the state that it repeats, so it may be another magnetic state's. From either of two starts, a single point for RPBE's value kept under half the moments of the state that it repeats, so it may be another magnetic state's. r²SCAN gave the host's atoms at the faces moments of up to 0.62 μB, though the crystal isn't a magnet. It tends to overstate metals' magnetism.", "r2SCAN": -2.03, "PBEsol": -1.98, "RPBE": -1.89, "r2SCAN+rVV10": -2.03}], "agreement": {"margin": 0.03, "all methods": {"on_each_member's_sign": {"agree": 2, "disagree": 0}, "on_each_pair's_order": {"agree": 1, "disagree": 0}}, "r2SCAN against PBEsol": {"on_each_member's_sign": {"agree": 2, "disagree": 0}, "on_each_pair's_order": {"agree": 1, "disagree": 0}, "mean_difference": -0.12, "mean_absolute_difference_as_percent_of_the_mean_size": 7.1, "mean_absolute_difference_in_changes_between_members_as_percent_of_their_mean_size": 23.3}, "RPBE against PBEsol": {"on_each_member's_sign": {"agree": 2, "disagree": 0}, "on_each_pair's_order": {"agree": 1, "disagree": 0}, "mean_difference": 0.05, "mean_absolute_difference_as_percent_of_the_mean_size": 3.0, "mean_absolute_difference_in_changes_between_members_as_percent_of_their_mean_size": 13.3}, "r2SCAN+rVV10 against PBEsol": {"on_each_member's_sign": {"agree": 2, "disagree": 0}, "on_each_pair's_order": {"agree": 1, "disagree": 0}, "mean_difference": -0.115, "mean_absolute_difference_as_percent_of_the_mean_size": 6.8, "mean_absolute_difference_in_changes_between_members_as_percent_of_their_mean_size": 21.7}}}, {"quantity": "the change in the peak of the rigid traction, in per cent", "methods_and_checks": [{"for": ["Co"], "about": "The work of separation is the energy to part the crystal at a cut, per unit area, and so is the sum of the two new faces' energies. The rigid one moves the two sides apart with no atom relaxed, and the traction is its slope with the opening. The relaxed work's change for each guest is the guest's energy on the new face less that in the crystal, which is the segregation energy in Rice and Wang's theory of embrittlement. A negative one weakens the crystal. The number of guests is fixed, as in a fast fracture, and every cell is neutral. PBEsol relaxed a member in VASP 6.6.1 (a patched build), and any other functional is a single point on its structures, strained to its own lattice but for HSE06 and r²SCAN+rVV10. On the cases calculated so far, the main method missed its check against published measurements, most of them taken from abstracts or at second hand: against solutes' measured enthalpies of segregation to elements' surfaces, the sign was right in 63 of 69. The size was off by 85% (0.33 eV) at the median of 30, and typically 1.7 times the measured one, and the order was right in 87% of the pairs whose measurements differ by over 30%."}, {"for": ["Ru"], "about": "The work of separation is the energy to part the crystal at a cut, per unit area, and so is the sum of the two new faces' energies. The rigid one moves the two sides apart with no atom relaxed, and the traction is its slope with the opening. The relaxed work's change for each guest is the guest's energy on the new face less that in the crystal, which is the segregation energy in Rice and Wang's theory of embrittlement. A negative one weakens the crystal. The number of guests is fixed, as in a fast fracture, and every cell is neutral. r²SCAN relaxed a member in VASP 6.6.1 (a patched build), and any other functional is a single point on its structures, strained to its own lattice but for HSE06 and r²SCAN+rVV10. On the cases calculated so far, the main method missed its check against published measurements, most of them taken from abstracts or at second hand: against solutes' measured enthalpies of segregation to elements' surfaces, the sign was right in 63 of 69. The size was off by 85% (0.33 eV) at the median of 30, and typically 1.7 times the measured one, and the order was right in 87% of the pairs whose measurements differ by over 30%."}], "members": [{"member": "Co", "PBEsol": -16.8, "r2SCAN": -27.3, "RPBE": -21.0, "r2SCAN+rVV10": -25.7}, {"member": "Ru", "note": "From either of two starts, a single point for PBEsol's value kept under half the moments of the state that it repeats, so it may be another magnetic state's. From either of two starts, a single point for RPBE's value kept under half the moments of the state that it repeats, so it may be another magnetic state's. r²SCAN gave the host's atoms at the faces moments of up to 0.62 μB, though the crystal isn't a magnet. It tends to overstate metals' magnetism.", "r2SCAN": -19.8, "PBEsol": -19.0, "RPBE": -20.7, "r2SCAN+rVV10": -18.7}], "agreement": {"margin": 1.0, "all methods": {"on_each_member's_sign": {"agree": 2, "disagree": 0}, "on_each_pair's_order": {"agree": 0, "disagree": 1}}, "r2SCAN against PBEsol": {"on_each_member's_sign": {"agree": 2, "disagree": 0}, "on_each_pair's_order": {"agree": 0, "disagree": 1}, "mean_difference": -5.65, "mean_absolute_difference_as_percent_of_the_mean_size": 31.6, "mean_absolute_difference_in_changes_between_members_as_percent_of_their_mean_size": 440.9}, "RPBE against PBEsol": {"on_each_member's_sign": {"agree": 2, "disagree": 0}, "on_each_pair's_order": {"agree": 0, "disagree": 0, "too_close_to_tell": 1}, "mean_difference": -2.95, "mean_absolute_difference_as_percent_of_the_mean_size": 16.5, "mean_absolute_difference_in_changes_between_members_as_percent_of_their_mean_size": 113.6}, "r2SCAN+rVV10 against PBEsol": {"on_each_member's_sign": {"agree": 2, "disagree": 0}, "on_each_pair's_order": {"agree": 0, "disagree": 1}, "mean_difference": -4.3, "mean_absolute_difference_as_percent_of_the_mean_size": 25.7, "mean_absolute_difference_in_changes_between_members_as_percent_of_their_mean_size": 418.2}}}]}